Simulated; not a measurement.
{"formula": "Y2GaSbO7", "space_group": "Imma", "property": "elastic stiffness", "method": {"name": "r²SCAN, from the stresses under strains of about 1% with the atoms relaxed, at 0 K", "program": "dft", "known_error": "In our tests of r²SCAN on semiconductors and insulators without moments, the bulk modulus was typically 6% from the measured one (167 crystals), and the shear modulus 4%, mostly too high (57)."}, "notes": ["The constants are the independent ones, in Voigt's notation, with x along a and y in the plane of a and b.", "The first three moduli are a polycrystal's, as Hill's means of Reuss's and Voigt's bounds, and they give the sound speeds and the Debye temperature. The hydrostatic bulk modulus is a single crystal's, in the limit of zero pressure. The minimum conductivity is Cahill's estimate of what vibrations alone would carry in the same solid fully disordered, at high temperature, and isn't the crystal's.", "An elastically stable crystal can still have unstable vibrations.", "The values leave out spin–orbit coupling.", "The remaining notes are on the crystal's structure and ground state.", "The gap in r²SCAN is typically 20 to 30% too narrow, by our tests."], "structure": {"cell": {"a": 7.149, "b": 7.274, "c": 10.174}, "sites": [["Y", "4a", 0, 0, 0], ["Y", "4c", 0.25, 0.25, 0.25], ["Ga", "4d", 0.25, 0.25, 0.75], ["Sb", "4b", 0, 0, 0.5], ["O", "4e", 0, 0.25, 0.1263], ["O", "4e", 0, 0.25, 0.4194], ["O", "4e", 0, 0.25, 0.8331], ["O", "16j", 0.2046, 0.0391, 0.6257]], "relaxed_in": "r²SCAN", "starting_structure": "a guess, made by putting other elements into another crystal's structure, and relaxing or resizing it with learned potentials"}, "values": {"bulk_modulus_GPa": 192, "shear_modulus_GPa": 104, "young_modulus_GPa": 265, "poisson_ratio": 0.27, "elastically_stable": true, "elastic_constants_GPa": {"C11": 334, "C12": 134, "C13": 123, "C22": 329, "C23": 104, "C33": 342, "C44": 88.9, "C55": 105, "C66": 116}, "density_g_per_cm3": 6.04, "hydrostatic_bulk_modulus_GPa": 192, "bulk_modulus_bounds_GPa": [192, 192], "shear_modulus_bounds_GPa": [104, 105], "universal_anisotropy_index": 0.05, "bulk_over_shear_modulus": 1.84, "young_moduli_along_x_y_z_GPa": [258, 266, 285], "linear_compressibilities_along_x_y_z_per_TPa": [1.61, 1.82, 1.8], "longitudinal_sound_speed_km_per_s": 7.4, "transverse_sound_speed_km_per_s": 4.16, "mean_sound_speed_km_per_s": 4.62, "debye_temperature_K": 601, "minimum_lattice_thermal_conductivity_W_per_m_K": 1.7}, "ground_state": {"method": "r²SCAN", "program": "dft", "energy_above_hull_meV_per_atom": 2, "magnetic_order": "none"}, "run_times": {"this_property": ["r²SCAN relaxation in a fixed cell for the elastic constants, 6 runs (22 atoms, 4×4×4 k-mesh, 4 steps): 12 to 19 s each on 16 vCPUs (AMD EPYC), summing to 87 s."]}}